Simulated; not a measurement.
{"formula": "Cm2SCl4", "space_group": "C2/c", "property": "Bader charges", "method": {"name": "r²SCAN, with Bader's analysis of the density", "program": "our DFT code", "known_error": "In our tests on over 100 crystals, our DFT code's and VASP's mean charges of an element differed by 0.01 e in the median, and by about 0.3 e at most, in perchlorates, where our DFT code's match a calculation with all the electrons."}, "notes": ["A Bader charge is not an oxidation state: in a salt it's usually smaller, and in an alloy it also counts how the atoms share the space.", "Our own script averages the atoms' charges, and gives any maximum of the density on a bond between two like atoms of a non-metal or metalloid to those atoms.", "The values leave out spin–orbit coupling.", "The remaining notes are on the crystal's structure and ground state.", "Nearly all the compounds of Cm from which the hull is built are copies of like elements' compounds, so a missing competing phase is likelier than usual.", "The gap of a halide in r²SCAN is typically 25 to 35% too narrow, by our tests.", "With spin–orbit coupling a gap in r²SCAN is usually too narrow, so it needn't be nearer the real one than the gap without.", "r²SCAN can choose the wrong magnetic order, or give one to a crystal that really has none."], "values": {"mean_charges_e": {"Cm": 2.03, "S": -1.18, "Cl": -0.72}, "mean_basin_volumes_Å3": {"Cm": 18.9, "S": 25.7, "Cl": 27.3}}, "structure": {"cell": {"a": 15.327, "b": 6.451, "c": 7.043, "beta": 98.03}, "sites": [["Cm", "8f", 0.1071, 0.2068, 0.0769], ["S", "4e", 0, 0.9356, 0.25], ["Cl", "8f", 0.0885, 0.3952, 0.4246], ["Cl", "8f", 0.2203, 0.0789, 0.8201]], "relaxed_in": "r²SCAN", "starting_structure": "a guess, made by putting other elements into another crystal's structure, with its cell estimated from like compounds, by learned potentials and a fit to DFT's volumes"}, "ground_state": {"method": "r²SCAN", "program": "our DFT code", "energy_above_hull_meV_per_atom": 4, "magnetic_order": "antiferromagnetic"}, "run_times": {"this_property": ["Our DFT code, r²SCAN single point with Bader charges (14 atoms, 120 k-points, spin-polarised): 79 s on 16 vCPUs (Intel Xeon)."]}}